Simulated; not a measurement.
{"property": "binding of a point defect to a dislocation", "host": "Mo", "host_structure": "bcc", "dislocation": "⟨100⟩ edge dislocation", "burgers_vector": "⟨100⟩, 3.13 Å long", "line": "⟨011⟩", "glide_plane": "{011}", "defect": "Mn in place of Mo", "series": ["Substitutes for Mo, and its vacancy, at the ⟨100⟩ edge dislocation in Mo, by defect", "Mn in place of Mo at the dislocations of Mo, by dislocation", "Substitutional Mn at the ⟨100⟩ edge dislocation in bcc elements, by host"], "definition": "The defect's energy in the perfect crystal less that at its best place found at the core, each over the same cell without it, so that a positive value means attraction. The defect is defined by the atoms added and removed, and may take any shape.", "cell": "A periodic cell of 588 atoms, 8.9 Å long along the line, has two straight dislocations of opposite sign. Each lies 20 Å from the nearest other, and the cell was strained to cancel its mean normal stresses across the line, which leaves shear stresses of up to 0.5 GPa. One dislocation takes the defect.", "method": "Plane-wave PAW DFT in our DFT code, at 0 K, with no vibrations or spin–orbit coupling. Every run has a cutoff of 330 eV (the middle of its fade, and below the program's default for many elements) and Gaussian smearing of 0.25 eV. PBEsol relaxed the structures, at its own lattice. The values in r²SCAN and RPBE are single points on those, scaled to each one's own volume. Each supercell's energy follows our DFT code's search for lower electronic states, magnetic ones included. The reference is a perfect supercell of 252 atoms with the same length along the line. Forces are under 0.02 eV/Å, with the atoms over 11 Å across the line from the defect held, on a 1×1×2 k-mesh that is shifted by a quarter step. Half-shifted meshes of 1×2×5 and 3×3×7 in the two cells, run from the same moments with no new search, change PBEsol's binding by -0.01 eV, which is added to each method's value. They also decide between places within 0.08 eV.", "search": "At the core the learned potential PET-OMat made 47 relaxations, from unlike sites and from random leaps. DFT relaxed 4 structures: the lowest of those and some sites picked for their strain or bonding. The perfect crystal was searched likewise, with 1 in DFT.", "known_errors": "This kind of calculation narrowly missed its check against measurements. r²SCAN gave 9 of 13 bindings within a factor of 1.5 (median error 18%), while H in Al, N in Fe, O in Ta and Ag in Al were 36 to 70% too weak. Differences between like cases had 13 of 16 signs right, but a median error of 53%, where 50% was allowed. That covers only the hosts Al, Fe, Ni, Cu, Ag, Ta and W. In a test with embedded-atom potentials, this cell bound a vacancy 3% more strongly in W and 0% more strongly in Fe than a cell over twice as wide. In 5 DFT repeats, a line at least half as long again changed the binding by 0.015 eV (3%) on average. In 11 random cases, a search twice as wide and from another seed changed none by over 0.03 eV (3%). On nine bindings in Al, Cu, Mo and W, eight of them in smaller cells, r²SCAN in VASP differed by 0.012 eV (2%) on average, and by at most 0.035 eV (9%). On 27 in Al, Nb and Ta it differed by 0.029 eV (4%) on average, and most for Fe, whose moments differed too: by 0.12 eV (14%) in Ta, and by 0.23 eV in Nb, where our DFT code found no binding. In 58 tests of r²SCAN, PBEsol and RPBE on small cells, these settings gave forces within 0.5% of those at 600 eV with the default cores.", "binding_energy_eV": {"PBEsol": 1.59, "r²SCAN": 0.97, "RPBE": 1.26}, "agreement": "All find attraction. They span 0.62 eV, or 49% of their mean size.", "by_place": {"about": "PBEsol's binding at each unlike place that it relaxed, on the relaxations' mesh, plus the finer meshes' change of the best place's binding. So the other rows can be 0.1 eV off.", "columns": ["x from the core's middle (Å)", "y", "the clean site's volume (% over the crystal's)", "nearest atoms", "binding (eV)"], "rows": [[0.8, -1.5, -6.2, "11 Mo at 2.42–2.97 Å", 1.59], [-0.7, -1.5, 1.6, "11 Mo at 2.42–3.00 Å", 1.27], [3.9, -14.6, -0.3, "14 Mo at 2.68–3.11 Å", 0.0, "between the dislocations"], [1.5, 1.0, 23.7, "8 Mo at 2.45–3.01 Å", -0.01]]}, "structures_in_PBEsol": {"about": "Of the main states. Atoms are given in Å from the guest, with z along the line, and at the core y normal to {011}. The crystal's nearest neighbours are 2.71 Å apart. A Löwdin charge depends on its basis, and suits only a comparison of the two places.", "clean_core": {"atoms_unlike_the_crystal's_by_common_neighbour_analysis_in_4.43_ang_of_line": {"other": 12}}, "at_the_core": {"ang_from_the_core's_middle": 1.7, "side": "the extra half-plane's (compressed)", "clean_site's_Voronoi_volume_percent_over_the_crystal's": -6.2, "nearest_atoms": "11 Mo at 2.42–2.97 Å", "ang_off_its_site": 0.15, "host_atoms_that_moved_over_0.3_bonds": 0, "Lowdin_charge_e": 0.28, "moment_added_to_the_cell_muB": 0.0, "atoms": ["Mn 0.00 0.00 0.00", "Mo -1.50 -1.90 0.00", "Mo 0.46 2.39 0.00", "Mo 1.48 -1.95 0.00", "Mo 1.31 0.30 -2.18", "Mo 1.31 0.30 2.18", "Mo -1.35 0.41 2.14", "Mo -1.35 0.41 -2.14", "Mo 2.73 0.43 0.00", "Mo -2.72 0.55 0.00", "Mo -0.02 -2.00 -2.20", "Mo -0.02 -2.00 2.20"]}, "in_the_perfect_crystal": {"nearest_atoms": "14 Mo at 2.70–3.10 Å", "ang_off_its_site": 0.0, "host_atoms_that_moved_over_0.3_bonds": 0, "Lowdin_charge_e": 0.42, "moment_added_to_the_cell_muB": 2.0, "guest's_Hirshfeld_moment_muB": 2.05, "atoms": ["Mn 0.00 0.00 0.00", "Mo -1.56 2.20 0.00", "Mo 1.56 -2.20 0.00", "Mo -1.56 -2.20 0.00", "Mo 1.56 2.20 0.00", "Mo -1.56 0.00 -2.21", "Mo 1.56 0.00 2.21", "Mo -1.56 0.00 2.21", "Mo 1.56 0.00 -2.21", "Mo 0.00 -2.19 -2.19", "Mo -3.10 0.00 0.00", "Mo 0.00 2.19 2.19", "Mo 3.10 0.00 0.00", "Mo 0.00 2.19 -2.19", "Mo 0.00 -2.19 2.19"]}}, "run_times": ["PBEsol relaxation of the host alone in the dipole's cell, with a search for lower electronic states, in our DFT code (588 atoms): 166 s on one H200.", "a search of a defect's sites and shapes, with the learned potential PET-OMat, 2 runs (252 to 588 atoms): 49 to 121 s each on 16 vCPUs (AMD EPYC, Intel Xeon).", "PBEsol relaxation of the defect in the dipole's cell, with a search for lower electronic states, in our DFT code, 4 runs (588 atoms): 152 to 226 s each on one H200.", "PBEsol single point of the host alone in the dipole's cell, on a finer mesh, in our DFT code (588 atoms): 27 s on one H200.", "PBEsol single point of the defect in the dipole's cell, on a finer mesh, in our DFT code (588 atoms): 36 s on one H200.", "r²SCAN single point of the defect in the dipole's cell, with a search for lower electronic states, in our DFT code (588 atoms): 143 s on one H200.", "r²SCAN single point of the host alone in the dipole's cell, with a search for lower electronic states, in our DFT code (588 atoms): 254 s on one H200.", "RPBE single point of the defect in the dipole's cell, with a search for lower electronic states, in our DFT code (588 atoms): 144 s on one H200.", "RPBE single point of the host alone in the dipole's cell, with a search for lower electronic states, in our DFT code (588 atoms): 136 s on one H200.", "PBEsol relaxation of the host alone in the perfect supercell, with a search for lower electronic states, in our DFT code (252 atoms): 1,207 s on 16 vCPUs (AMD EPYC).", "PBEsol relaxation of the defect in the perfect supercell, with a search for lower electronic states, in our DFT code (252 atoms): 2,189 s on 16 vCPUs (AMD EPYC).", "PBEsol single point of the host alone in the perfect supercell, on a finer mesh, in our DFT code (252 atoms): 23 s on one H200.", "PBEsol single point of the defect in the perfect supercell, on a finer mesh, in our DFT code (252 atoms): 60 s on one H200.", "r²SCAN single point of the defect in the perfect supercell, with a search for lower electronic states, in our DFT code (252 atoms): 2,016 s on 16 vCPUs (AMD EPYC).", "r²SCAN single point of the host alone in the perfect supercell, with a search for lower electronic states, in our DFT code (252 atoms): 2,073 s on 16 vCPUs (AMD EPYC).", "RPBE single point of the defect in the perfect supercell, with a search for lower electronic states, in our DFT code (252 atoms): 1,703 s on 16 vCPUs (AMD EPYC).", "RPBE single point of the host alone in the perfect supercell, with a search for lower electronic states, in our DFT code (252 atoms): 1,298 s on 16 vCPUs (AMD EPYC)."]}